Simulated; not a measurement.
{"series": "Pairs of P on a site of Si with a defect on a site of Si in 4H-SiC, at the charge 0", "what_changes": "the partner", "about": "These values are gathered from the members' own records, and the series may have further members that aren't given here. A pair of members is compared in the methods that have both. The methods disagree on it if two put it in opposite orders, each by more than any stated margin, and it's otherwise too close to tell if one is within that margin. Signs are counted likewise. A percentage is null where the mean size is within the margin. Agreement between methods doesn't show that they're right.", "quantities": [{"quantity": "the relaxation volume, in Å³", "methods_and_checks": ["Plane-wave PAW DFT, from supercells' stresses, with each method on its own lattice. Against measurements, and as a share of their mean size, HSE06 missed the volumes of 12 dopants in Si, Ge, GaAs and diamond by 20% on average, the pressure shifts of 16 levels in Si, Ge, GaAs and InP by 19%, and the traceless dipoles of 6 defects in Si and diamond by 26%, with every clear sign right. Most of those levels' shifts are largely the band's own. No other host was checked, and so no oxide or nitride."], "members": [{"member": "Al on a site of Si", "HSE06": 0.8, "DD-r²SCAN": 0.9, "r²SCAN": 0.9}, {"member": "As on a site of Si", "HSE06": 5.4, "DD-r²SCAN": 5.6, "r²SCAN": 5.8}, {"member": "B on a site of Si", "HSE06": -9.1, "DD-r²SCAN": -8.8, "r²SCAN": -8.9}, {"member": "Be on a site of Si", "HSE06": -3.0, "DD-r²SCAN": -2.7, "r²SCAN": -3.1}, {"member": "Ga on a site of Si", "HSE06": 1.6, "DD-r²SCAN": 1.5, "r²SCAN": 1.6}, {"member": "Mg on a site of Si", "HSE06": 4.7, "DD-r²SCAN": 4.8, "r²SCAN": 4.7}, {"member": "Sc on a site of Si", "HSE06": 6.9, "DD-r²SCAN": 7.0, "r²SCAN": 7.0}, {"member": "Ti on a site of Si", "HSE06": 4.5, "DD-r²SCAN": 4.6, "r²SCAN": 4.4}, {"member": "a vacancy of Si", "HSE06": -0.3, "DD-r²SCAN": -0.2, "r²SCAN": -0.2}, {"member": "vanadium on a site of Si", "HSE06": 3.2, "DD-r²SCAN": 3.4, "r²SCAN": 3.2}], "agreement": {"margin": 0.7, "all methods": {"on_each_member's_sign": {"agree": 9, "disagree": 0, "too_close_to_tell": 1}, "on_each_pair's_order": {"agree": 42, "disagree": 0, "too_close_to_tell": 3}}, "DD-r²SCAN against HSE06": {"on_each_member's_sign": {"agree": 9, "disagree": 0, "too_close_to_tell": 1}, "on_each_pair's_order": {"agree": 42, "disagree": 0, "too_close_to_tell": 3}, "mean_difference": 0.14, "mean_absolute_difference_as_percent_of_the_mean_size": 4.1, "mean_absolute_difference_in_changes_between_members_as_percent_of_their_mean_size": 2.4}, "r²SCAN against HSE06": {"on_each_member's_sign": {"agree": 9, "disagree": 0, "too_close_to_tell": 1}, "on_each_pair's_order": {"agree": 42, "disagree": 0, "too_close_to_tell": 3}, "mean_difference": 0.07, "mean_absolute_difference_as_percent_of_the_mean_size": 2.8, "mean_absolute_difference_in_changes_between_members_as_percent_of_their_mean_size": 3.1}}}]}